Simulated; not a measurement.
{"formula": "La2NiCu3Si4", "space_group": "P-4m2", "property": "orbital make-up of the electronic states", "method": {"name": "r²SCAN, with Löwdin's projections of the states", "program": "our DFT code", "known_error": "In our tests on 61 crystals, our DFT code and VASP agreed within 0.05 eV on a centre and 1 point on a share nine times in ten, but another choice of orbitals often changes a share by 10 to 60% of itself, and typically moves a centre by 0.1 eV, or by 0.3 for an early metal's d and 0.7 for a metal's p."}, "notes": ["Our DFT code projects the states on free atoms' orbitals, made orthogonal by Löwdin's method, and our own script averages over energy, so counts and shares are approximate.", "A shell's centre is the mean energy of the middle 80% of its filled states, over all its element's atoms, and its marks are the means around their 10% and 90% points. Its count includes its share of the bonds, so a formally empty shell has one too.", "Energies are from the Fermi level, and states are counted down to −12 eV, or −17 for La 5d and Si 3p. A shell may have gaps between its marks, so its centre is a mean and needn't be a level. Weight in a distant band can pull a mark far out, and the centre too.", "Densities of states are of both spins, and are converged to about 5%, except beside narrow peaks and in dips. Those at the Fermi level are averaged over about 0.1 eV, so beside a steep edge they take in its tail.", "The rest of the states lies in shells that aren't named, such as most elements' outer s, or in no orbital, as between the atoms. Most metals' empty p shells aren't projected on, so their neighbours' counts and shares take in part of that weight.", "The d shell of La is wide enough to take in part of the neighbours' states, so its weight in the filled states and at the Fermi level can be too high.", "The f shell of La is empty in the free atom, so its count is mixed in from other states, and its weight in the filled states and at the Fermi level depends much on the projection."], "values": {"filled_shells": {"La 5d": {"electrons_per_atom": 2.4, "centre_eV": -2.79, "lower_mark_eV": -8.2, "upper_mark_eV": -0.4}, "La 4f": {"electrons_per_atom": 0.2, "centre_eV": -2.1, "lower_mark_eV": -5.6, "upper_mark_eV": -0.2}, "Ni 3d": {"electrons_per_atom": 8.9, "centre_eV": -1.93, "lower_mark_eV": -3.2, "upper_mark_eV": -0.7}, "Cu 3d": {"electrons_per_atom": 9.7, "centre_eV": -3.6, "lower_mark_eV": -4.5, "upper_mark_eV": -2.4}, "Si 3p": {"electrons_per_atom": 3.1, "centre_eV": -3.21, "lower_mark_eV": -6.9, "upper_mark_eV": -0.8}}, "states_at_the_fermi_level_per_eV_per_atom": 0.37, "mean_states_per_eV_per_atom_in_ranges_from_the_fermi_level": {"−1.5 to 0 eV": 0.63, "−0.3 to 0 eV": 0.39, "0 to 0.3 eV": 0.34, "0 to 1.5 eV": 0.25}, "shares_at_the_fermi_level_percent": {"Si 3p": 32, "La 5d": 27, "Ni 3d": 16, "Cu 3d": 9, "La 4f": 4, "the rest": 12}, "states_at_the_fermi_level_per_eV_per_atom_of_its_element": {"La 5d": 0.5, "La 4f": 0.079, "Ni 3d": 0.57, "Cu 3d": 0.11, "Si 3p": 0.29}}, "structure": {"cell": {"a": 4.146, "c": 9.783}, "sites": [["La", "2g", 0, 0.5, 0.2484], ["Ni", "1a", 0, 0, 0], ["Cu", "1b", 0.5, 0.5, 0], ["Cu", "1c", 0.5, 0.5, 0.5], ["Cu", "1d", 0, 0, 0.5], ["Si", "2g", 0, 0.5, 0.6282], ["Si", "2g", 0, 0.5, 0.8809]], "relaxed_in": "r²SCAN", "starting_structure": "a guess, made by putting other elements into another crystal's structure, and relaxing or resizing it with learned potentials"}, "ground_state": {"method": "r²SCAN", "program": "our DFT code", "energy_above_hull_meV_per_atom": 6, "magnetic_order": "none"}, "notes_on_the_results": {"notes": ["Within 1.5 eV of the Fermi level the density of states, per eV and atom and averaged over about 0.1 eV, is highest (0.87) at the lower end of that range. Within 1.5 eV of the Fermi level it is lowest (0.14) at +0.75 eV."]}, "run_times": {"this_property": ["Our DFT code, r²SCAN single point with density of states (10 atoms, 324 k-points, 1,792-point k-mesh for the density of states): 30 s on 16 vCPUs (AMD EPYC)."]}}